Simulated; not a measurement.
{"formula": "CaPTe3", "space_group": "P2_1/c", "property": "Bader charges", "method": {"name": "r²SCAN+rVV10, with Bader's analysis of the density", "program": "our DFT code", "known_error": "In our tests on over 100 crystals, our DFT code's and VASP's mean charges of an element differed by 0.01 e in the median, and by about 0.3 e at most, in perchlorates, where our DFT code's match a calculation with all the electrons."}, "notes": ["A Bader charge is not an oxidation state: in a salt it's usually smaller, and in an alloy it also counts how the atoms share the space.", "Our own script averages the atoms' charges, and gives any maximum of the density on a bond between two like atoms of a non-metal or metalloid to those atoms.", "The values leave out spin–orbit coupling.", "The remaining notes are on the crystal's structure and ground state.", "The gap in r²SCAN+rVV10 is typically 20 to 30% too narrow, by our tests."], "values": {"mean_charges_e": {"Ca": 1.49, "P": -0.19, "Te": -0.43}, "mean_basin_volumes_Å3": {"Ca": 15.4, "P": 18.6, "Te": 39.8}}, "structure": {"cell": {"a": 7.448, "b": 7.939, "c": 12.485, "beta": 123.72}, "sites": [["Ca", "4e", 0.2136, 0.1081, 0.2524], ["P", "4e", 0.1188, 0.6019, 0.0589], ["Te", "4e", 0.1133, 0.1837, 0.9405], ["Te", "4e", 0.2702, 0.7148, 0.9415], ["Te", "4e", 0.3942, 0.0213, 0.7688]], "relaxed_in": "r²SCAN+rVV10", "starting_structure": "a guess, made by putting other elements into another crystal's structure, and relaxing or resizing it with learned potentials"}, "ground_state": {"method": "r²SCAN+rVV10", "program": "our DFT code", "energy_above_hull_meV_per_atom": 67, "magnetic_order": "none"}, "run_times": {"this_property": ["Our DFT code, r²SCAN+rVV10 single point with Bader charges (20 atoms, 72 k-points): 25 s on 16 vCPUs (AMD EPYC)."]}}